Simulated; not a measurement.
{"formula": "Cs2Al2O(OH)6", "space_group": "Aea2", "property": "a calculation that gave no result", "of": {"calculation": "Bader's analysis"}, "method": {"name": "Bader's analysis, for the crystal as relaxed in r²SCAN", "program": "dft"}, "notes": ["The remaining notes are on the crystal's structure and ground state.", "The gap in r²SCAN is typically 20 to 30% too narrow, by our tests."], "structure": {"cell": {"a": 10.609, "b": 7.831, "c": 10.561}, "sites": [["Cs", "8b", 0.2046, 0.0187, 0], ["Al", "8b", 0.0042, 0.2942, 0.2302], ["O", "4a", 0, 0, 0.7875], ["O", "8b", 0.0354, 0.2236, 0.5683], ["O", "8b", 0.113, 0.3282, 0.81], ["O", "8b", 0.1477, 0.1863, 0.2583], ["H", "8b", 0.0095, 0.3252, 0.9979], ["H", "8b", 0.1185, 0.4497, 0.791], ["H", "8b", 0.2285, 0.2434, 0.2705]], "relaxed_in": "r²SCAN", "starting_structure": "a guess, made by putting other elements into another crystal's structure, and relaxing or resizing it with learned potentials"}, "ground_state": {"method": "r²SCAN", "program": "dft", "energy_above_hull_meV_per_atom": 0, "magnetic_order": "none"}, "notes_on_the_results": {"notes": ["The DFT code has no result, since this run didn't finish."]}, "run_times": {"this_calculation": ["r²SCAN single point with Bader charges, stopped by an error, 3 runs (34 atoms, 96 k-points): 9.5 to 18 min each on 16 vCPUs, summing to 45 min."]}}